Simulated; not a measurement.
{"series": "Thermal ALD from Mo(C6H6)2 and SiCl4 and then H2", "what_changes": "the film or its face", "about": "These values are gathered from the members' own records, and the series may have further members that aren't given here. A pair of members is compared in the methods that have both. The methods disagree on it if two put it in opposite orders, each by more than any stated margin, and it's otherwise too close to tell if one is within that margin. Signs are counted likewise. A percentage is null where the mean size is within the margin. Agreement between methods doesn't show that they're right.", "quantities": [{"quantity": "the lowest temperature at which the film grows, limited or not, in K", "methods_and_checks": ["Our own mean-field simulations of thermal ALD on one face of the film, every 25 °C from 50 to 650 °C, with rate constants from plane-wave DFT: rev-vdW-DF2's structures and vibrations, and each functional's single points. Doses are 10 Pa of the precursor for 2 s and 100 Pa of each co-reactant for 10 s. optB88-vdW is close kin to rev-vdW-DF2, and RPBE has no dispersion, which can give a molecule a false barrier to landing. The model has only the film's own surface and buries free carbon only where a quantity says so, so it can miss the decomposition that ends a real window. It assumes that by-products never return, so that an uphill cycle can run, that a dose of Si or B limits itself, and that just one layer of a compound film can react in a cycle, and mixes freely. It also assumes that H and a co-reactant's own species don't crowd the precursor's, though in DFT's layers they do. Many windows rest on that, so a note gives rev-vdW-DF2's value with shared crowding where it differs. Each cycle has its own list of steps, whose choice can change a carbon-bearing precursor's growth hundreds of times, and decide whether there is any. A full layer can jam, since a step's products need their whole size in it, which can give a false lack of growth. Growth can be very sensitive to those sizes: making one residue 7% smaller cut one cycle's a hundredfold, and giving fragments that differ only in H their own sizes, in place of one, moved some onsets by over 200 K, in several functionals alike. Growth counts as the film's where it's near its composition, the precursor doesn't go on depositing with its residues, and no one foreign solid stays favoured, with over one atom a nm² of its foreign elements on the face, through all the doses (in unlimited growth, the precursor's) of the last cycle, or of most of the last ones where they swing. One usually is after some dose, so a real film may be impure. Growth doesn't count as self-limited where a longer dose of the precursor, or of a co-reactant with Al or Zn, was found to raise the deposit steeply, to several layers. All four functionals put every checked deposition from a halide, a carbonyl or RuO4 too far uphill, by about half of its enthalpy's mean size, so a lack of growth, or etching, may be false even where they agree. This model missed our pass mark against published processes (70% of each outcome right, and temperatures within 50 K, better than guessing their median and 75% in order). So did an earlier version, whose cases guided its changes. It ran at its own doses, on flat faces, and is fitted to no case, but wasn't built blind to any. Growth counted, self-limited or not, at any temperature that the paper tried, unless one foreign solid stayed favoured. The figures are rev-vdW-DF2's. Its new cases are too few for a pass. Of 6 processes that grew the metal, it grew it in 3, but all of those are just old cases with one more dose. In 6 that grew an oxide or a nitride, it grew no metal, but nothing else either. For 7 precursors, its temperatures of decomposition were a mean 219 K from the published ones (42% of the absolute temperature; +162 K with its sign), or 120 K (23%; +40 K) if their carbon can become graphite, against 85 K for guessing their median. Many of the published ones are only upper bounds, and one is disputed. On the old cases, which are no test of the changes, it grew the metal in 19 of the 24 that did (RPBE in 4, and rev-vdW-DF2 in 2 if every adsorbate crowds every other), and wrongly in 3 of the 11 that didn't. It was off by 78 K (16%; +58 K) in 18 lowest reported temperatures of growth, against 47 K for guessing, and by 267 K (50%; +255 K) in 8 of decomposition, or 126 K (24%; +37 K) with graphite, against 86 K. Temperatures outside 50 to 650 °C count as those ends, and without graphite 9 of the 15 precursors didn't decompose below 650 °C. Most of the processes that grew the metal burn the ligands of Ru, Rh or Ir, and none confirms the model's growth from a chloride, or of a silicide or an aluminide. The model also missed our pass mark on published processes for Co, Cu, Ni, Pt, W and four nitrides, with no silicide or aluminide among them. They were listed beforehand, but the model was then changed after runs on closely related cycles, and a few weren't calculated. In rev-vdW-DF2 it grew the metal in 13 of 15 that did (7 if every adsorbate crowds every other, and 4 in RPBE), though two of those were only a Cu precursor's own decomposition. The count stayed at 13 until more of nitrogen's steps were added, which made it 14, but that came after these results had been seen, so the gain is no test. It grew the metal in just 2 of 12 more that had been set aside as poorer tests. It grew a conducting nitride in 2 of 10 that did, and only from 450 °C. Of 28 that gave an oxide, another nitride or nothing, it wrongly grew the conductor in 11 (4 with that crowding), and nothing in 14. With O₂ or O₃ as the only co-reactant, all 12 processes of Co, Cu, Ni and W really gave oxides, but it gave the metal in 7. It was off by a mean 122 K (23% of the absolute temperature; +89 K with its sign) in 11 lowest reported temperatures of growth, most of all on the nitrides, against 79 K for guessing their median. In 11 temperatures of decomposition, many only bounds and none on Cu or Ni, it was off by 264 K (51%; +264 K), or 135 K (26%; +84 K) with graphite, against 66 K. Those figures count as 650 °C the 2 that didn't grow below that, and the 7 that didn't decompose (1 with graphite)."], "members": [{"member": "Mo₃Si(110)", "note": "None up to 923 K in rev-vdW-DF2 and RPBE. The cycles already deposit from 673 K in rev-vdW-DF2 (solid C) and 648 K in optB88-vdW (solid C), and only the favouring of that solid keeps this from counting. How much of it would form wasn't calculated. The precursor's carbon has no sink in the model's main runs, so any that stays shuts the face, and limits the growth by assumption. A lack of deposition by the precursor alone, or a window's upper end, is therefore no sign that it's stable. In the other limit, if its carbon can also become graphite with no barrier, which may be too easy, the precursor alone first goes on depositing at 300 °C in rev-vdW-DF2. Only bare C atoms and chains become graphite, so any other fragments can jam the face, and delay that by over 100 K. ", "r²SCAN+rVV10": 773.0, "optB88-vdW": 698.0}, {"member": "Mo₅Si₃(110)", "note": "None up to 923 K in optB88-vdW and RPBE. With shared crowding, none. The cycles already deposit from 748 K in rev-vdW-DF2 (solid C), 823 K in r²SCAN+rVV10 (solid C) and 673 K in optB88-vdW (solid C), and only the favouring of that solid keeps this from counting. How much of it would form wasn't calculated. The precursor's carbon has no sink in the model's main runs, so any that stays shuts the face, and limits the growth by assumption. A lack of deposition by the precursor alone, or a window's upper end, is therefore no sign that it's stable. In the other limit, if its carbon can also become graphite with no barrier, which may be too easy, the precursor alone first goes on depositing at 500 °C in rev-vdW-DF2. Only bare C atoms and chains become graphite, so any other fragments can jam the face, and delay that by over 100 K. ", "rev-vdW-DF2": 798.0, "r²SCAN+rVV10": 873.0}, {"member": "hexagonal MoSi₂(10-11)", "note": "None up to 923 K in rev-vdW-DF2, r²SCAN+rVV10, optB88-vdW and RPBE. The precursor's carbon has no sink in the model's main runs, so any that stays shuts the face, and limits the growth by assumption. A lack of deposition by the precursor alone, or a window's upper end, is therefore no sign that it's stable. In the other limit, if its carbon can also become graphite with no barrier, which may be too easy, the precursor alone first goes on depositing at 525 °C in rev-vdW-DF2. Only bare C atoms and chains become graphite, so any other fragments can jam the face, and delay that by over 100 K. "}, {"member": "tetragonal MoSi₂(110)", "note": "None up to 923 K in rev-vdW-DF2 and RPBE. The cycles already deposit from 523 K in optB88-vdW (solid SiC), and only the favouring of that solid keeps this from counting. How much of it would form wasn't calculated. The precursor's carbon has no sink in the model's main runs, so any that stays shuts the face, and limits the growth by assumption. A lack of deposition by the precursor alone, or a window's upper end, is therefore no sign that it's stable. In the other limit, if its carbon can also become graphite with no barrier, which may be too easy, the precursor alone first goes on depositing at 475 °C in rev-vdW-DF2. Only bare C atoms and chains become graphite, so any other fragments can jam the face, and delay that by over 100 K. Up to 400 °C the film is etched as MoCl4 in only some functionals (400 °C in RPBE), so that may be their error.", "r²SCAN+rVV10": 498.0, "optB88-vdW": 548.0}, {"member": "tetragonal MoSi₂(112)", "note": "None up to 923 K in rev-vdW-DF2, r²SCAN+rVV10, optB88-vdW and RPBE. The cycles already deposit from 723 K in rev-vdW-DF2 (solid MoC) and 823 K in r²SCAN+rVV10 (solid SiC), and only the favouring of that solid keeps this from counting. How much of it would form wasn't calculated. Any metal from the precursor by itself grows at this compound face's rates, though it would soon cover the face, so such growth may be false. The precursor's carbon has no sink in the model's main runs, so any that stays shuts the face, and limits the growth by assumption. A lack of deposition by the precursor alone, or a window's upper end, is therefore no sign that it's stable. In the other limit, if its carbon can also become graphite with no barrier, which may be too easy, the precursor alone still stops up to 650 °C in rev-vdW-DF2. Other residues, or fragments that don't reach bare C, can still shut the face, so that is no sign of stability either. "}], "agreement": {"margin": 25.0, "all methods": {"on_each_member's_sign": {"agree": 3, "disagree": 0}, "on_each_pair's_order": {"agree": 1, "disagree": 0}}, "optB88-vdW against r²SCAN+rVV10": {"on_each_member's_sign": {"agree": 2, "disagree": 0}, "on_each_pair's_order": {"agree": 1, "disagree": 0}, "mean_difference": -12.5, "mean_absolute_difference_as_percent_of_the_mean_size": 9.8, "mean_absolute_difference_in_changes_between_members_as_percent_of_their_mean_size": 45.5}}}, {"quantity": "the lowest temperature at which one dose of the precursor by itself leaves a C atom a nm² in broken ligands, in K", "methods_and_checks": ["Our own mean-field simulations of thermal ALD on one face of the film, every 25 °C from 50 to 650 °C, with rate constants from plane-wave DFT: rev-vdW-DF2's structures and vibrations, and each functional's single points. Doses are 10 Pa of the precursor for 2 s and 100 Pa of each co-reactant for 10 s. optB88-vdW is close kin to rev-vdW-DF2, and RPBE has no dispersion, which can give a molecule a false barrier to landing. The model has only the film's own surface and buries free carbon only where a quantity says so, so it can miss the decomposition that ends a real window. It assumes that by-products never return, so that an uphill cycle can run, that a dose of Si or B limits itself, and that just one layer of a compound film can react in a cycle, and mixes freely. It also assumes that H and a co-reactant's own species don't crowd the precursor's, though in DFT's layers they do. Many windows rest on that, so a note gives rev-vdW-DF2's value with shared crowding where it differs. Each cycle has its own list of steps, whose choice can change a carbon-bearing precursor's growth hundreds of times, and decide whether there is any. A full layer can jam, since a step's products need their whole size in it, which can give a false lack of growth. Growth can be very sensitive to those sizes: making one residue 7% smaller cut one cycle's a hundredfold, and giving fragments that differ only in H their own sizes, in place of one, moved some onsets by over 200 K, in several functionals alike. Growth counts as the film's where it's near its composition, the precursor doesn't go on depositing with its residues, and no one foreign solid stays favoured, with over one atom a nm² of its foreign elements on the face, through all the doses (in unlimited growth, the precursor's) of the last cycle, or of most of the last ones where they swing. One usually is after some dose, so a real film may be impure. Growth doesn't count as self-limited where a longer dose of the precursor, or of a co-reactant with Al or Zn, was found to raise the deposit steeply, to several layers. All four functionals put every checked deposition from a halide, a carbonyl or RuO4 too far uphill, by about half of its enthalpy's mean size, so a lack of growth, or etching, may be false even where they agree. This model missed our pass mark against published processes (70% of each outcome right, and temperatures within 50 K, better than guessing their median and 75% in order). So did an earlier version, whose cases guided its changes. It ran at its own doses, on flat faces, and is fitted to no case, but wasn't built blind to any. Growth counted, self-limited or not, at any temperature that the paper tried, unless one foreign solid stayed favoured. The figures are rev-vdW-DF2's. Its new cases are too few for a pass. Of 6 processes that grew the metal, it grew it in 3, but all of those are just old cases with one more dose. In 6 that grew an oxide or a nitride, it grew no metal, but nothing else either. For 7 precursors, its temperatures of decomposition were a mean 219 K from the published ones (42% of the absolute temperature; +162 K with its sign), or 120 K (23%; +40 K) if their carbon can become graphite, against 85 K for guessing their median. Many of the published ones are only upper bounds, and one is disputed. On the old cases, which are no test of the changes, it grew the metal in 19 of the 24 that did (RPBE in 4, and rev-vdW-DF2 in 2 if every adsorbate crowds every other), and wrongly in 3 of the 11 that didn't. It was off by 78 K (16%; +58 K) in 18 lowest reported temperatures of growth, against 47 K for guessing, and by 267 K (50%; +255 K) in 8 of decomposition, or 126 K (24%; +37 K) with graphite, against 86 K. Temperatures outside 50 to 650 °C count as those ends, and without graphite 9 of the 15 precursors didn't decompose below 650 °C. Most of the processes that grew the metal burn the ligands of Ru, Rh or Ir, and none confirms the model's growth from a chloride, or of a silicide or an aluminide. The model also missed our pass mark on published processes for Co, Cu, Ni, Pt, W and four nitrides, with no silicide or aluminide among them. They were listed beforehand, but the model was then changed after runs on closely related cycles, and a few weren't calculated. In rev-vdW-DF2 it grew the metal in 13 of 15 that did (7 if every adsorbate crowds every other, and 4 in RPBE), though two of those were only a Cu precursor's own decomposition. The count stayed at 13 until more of nitrogen's steps were added, which made it 14, but that came after these results had been seen, so the gain is no test. It grew the metal in just 2 of 12 more that had been set aside as poorer tests. It grew a conducting nitride in 2 of 10 that did, and only from 450 °C. Of 28 that gave an oxide, another nitride or nothing, it wrongly grew the conductor in 11 (4 with that crowding), and nothing in 14. With O₂ or O₃ as the only co-reactant, all 12 processes of Co, Cu, Ni and W really gave oxides, but it gave the metal in 7. It was off by a mean 122 K (23% of the absolute temperature; +89 K with its sign) in 11 lowest reported temperatures of growth, most of all on the nitrides, against 79 K for guessing their median. In 11 temperatures of decomposition, many only bounds and none on Cu or Ni, it was off by 264 K (51%; +264 K), or 135 K (26%; +84 K) with graphite, against 66 K. Those figures count as 650 °C the 2 that didn't grow below that, and the 7 that didn't decompose (1 with graphite)."], "members": [{"member": "Mo₃Si(110)", "note": "None up to 923 K in RPBE. Perhaps lower in rev-vdW-DF2, r²SCAN+rVV10 and optB88-vdW. The precursor's carbon has no sink in the model's main runs, so any that stays shuts the face, and limits the growth by assumption. A lack of deposition by the precursor alone, or a window's upper end, is therefore no sign that it's stable. In the other limit, if its carbon can also become graphite with no barrier, which may be too easy, the precursor alone first goes on depositing at 300 °C in rev-vdW-DF2. Only bare C atoms and chains become graphite, so any other fragments can jam the face, and delay that by over 100 K.", "rev-vdW-DF2": 323.0, "r²SCAN+rVV10": 323.0, "optB88-vdW": 323.0}, {"member": "Mo₅Si₃(110)", "note": "None up to 923 K in RPBE. Perhaps lower in rev-vdW-DF2, r²SCAN+rVV10 and optB88-vdW. The precursor's carbon has no sink in the model's main runs, so any that stays shuts the face, and limits the growth by assumption. A lack of deposition by the precursor alone, or a window's upper end, is therefore no sign that it's stable. In the other limit, if its carbon can also become graphite with no barrier, which may be too easy, the precursor alone first goes on depositing at 500 °C in rev-vdW-DF2. Only bare C atoms and chains become graphite, so any other fragments can jam the face, and delay that by over 100 K.", "rev-vdW-DF2": 323.0, "r²SCAN+rVV10": 323.0, "optB88-vdW": 323.0}, {"member": "hexagonal MoSi₂(10-11)", "note": "None up to 923 K in RPBE. The precursor's carbon has no sink in the model's main runs, so any that stays shuts the face, and limits the growth by assumption. A lack of deposition by the precursor alone, or a window's upper end, is therefore no sign that it's stable. In the other limit, if its carbon can also become graphite with no barrier, which may be too easy, the precursor alone first goes on depositing at 525 °C in rev-vdW-DF2. Only bare C atoms and chains become graphite, so any other fragments can jam the face, and delay that by over 100 K.", "rev-vdW-DF2": 373.0, "r²SCAN+rVV10": 423.0, "optB88-vdW": 598.0}, {"member": "tetragonal MoSi₂(110)", "note": "None up to 923 K in RPBE. Perhaps lower in rev-vdW-DF2, r²SCAN+rVV10 and optB88-vdW. The precursor's carbon has no sink in the model's main runs, so any that stays shuts the face, and limits the growth by assumption. A lack of deposition by the precursor alone, or a window's upper end, is therefore no sign that it's stable. In the other limit, if its carbon can also become graphite with no barrier, which may be too easy, the precursor alone first goes on depositing at 475 °C in rev-vdW-DF2. Only bare C atoms and chains become graphite, so any other fragments can jam the face, and delay that by over 100 K.", "rev-vdW-DF2": 323.0, "r²SCAN+rVV10": 323.0, "optB88-vdW": 323.0}, {"member": "tetragonal MoSi₂(112)", "note": "None up to 923 K in RPBE. Perhaps lower in rev-vdW-DF2, r²SCAN+rVV10 and optB88-vdW. Any metal from the precursor by itself grows at this compound face's rates, though it would soon cover the face, so such growth may be false. The precursor's carbon has no sink in the model's main runs, so any that stays shuts the face, and limits the growth by assumption. A lack of deposition by the precursor alone, or a window's upper end, is therefore no sign that it's stable. In the other limit, if its carbon can also become graphite with no barrier, which may be too easy, the precursor alone still stops up to 650 °C in rev-vdW-DF2. Other residues, or fragments that don't reach bare C, can still shut the face, so that is no sign of stability either.", "rev-vdW-DF2": 323.0, "r²SCAN+rVV10": 323.0, "optB88-vdW": 323.0}], "agreement": {"margin": 25.0, "all methods": {"on_each_member's_sign": {"agree": 5, "disagree": 0}, "on_each_pair's_order": {"agree": 4, "disagree": 0, "too_close_to_tell": 6}}, "r²SCAN+rVV10 against rev-vdW-DF2": {"on_each_member's_sign": {"agree": 5, "disagree": 0}, "on_each_pair's_order": {"agree": 4, "disagree": 0, "too_close_to_tell": 6}, "mean_difference": 10.0, "mean_absolute_difference_as_percent_of_the_mean_size": 3.0, "mean_absolute_difference_in_changes_between_members_as_percent_of_their_mean_size": null}, "optB88-vdW against rev-vdW-DF2": {"on_each_member's_sign": {"agree": 5, "disagree": 0}, "on_each_pair's_order": {"agree": 4, "disagree": 0, "too_close_to_tell": 6}, "mean_difference": 45.0, "mean_absolute_difference_as_percent_of_the_mean_size": 13.5, "mean_absolute_difference_in_changes_between_members_as_percent_of_their_mean_size": null}}}, {"quantity": "the lowest temperature at which the precursor by itself goes on depositing if its carbon can also become graphite with no barrier, in K", "methods_and_checks": ["Our own mean-field simulations of thermal ALD on one face of the film, every 25 °C from 50 to 650 °C, with rate constants from plane-wave DFT: rev-vdW-DF2's structures and vibrations, and each functional's single points. Doses are 10 Pa of the precursor for 2 s and 100 Pa of each co-reactant for 10 s. optB88-vdW is close kin to rev-vdW-DF2, and RPBE has no dispersion, which can give a molecule a false barrier to landing. The model has only the film's own surface and buries free carbon only where a quantity says so, so it can miss the decomposition that ends a real window. It assumes that by-products never return, so that an uphill cycle can run, that a dose of Si or B limits itself, and that just one layer of a compound film can react in a cycle, and mixes freely. It also assumes that H and a co-reactant's own species don't crowd the precursor's, though in DFT's layers they do. Many windows rest on that, so a note gives rev-vdW-DF2's value with shared crowding where it differs. Each cycle has its own list of steps, whose choice can change a carbon-bearing precursor's growth hundreds of times, and decide whether there is any. A full layer can jam, since a step's products need their whole size in it, which can give a false lack of growth. Growth can be very sensitive to those sizes: making one residue 7% smaller cut one cycle's a hundredfold, and giving fragments that differ only in H their own sizes, in place of one, moved some onsets by over 200 K, in several functionals alike. Growth counts as the film's where it's near its composition, the precursor doesn't go on depositing with its residues, and no one foreign solid stays favoured, with over one atom a nm² of its foreign elements on the face, through all the doses (in unlimited growth, the precursor's) of the last cycle, or of most of the last ones where they swing. One usually is after some dose, so a real film may be impure. Growth doesn't count as self-limited where a longer dose of the precursor, or of a co-reactant with Al or Zn, was found to raise the deposit steeply, to several layers. All four functionals put every checked deposition from a halide, a carbonyl or RuO4 too far uphill, by about half of its enthalpy's mean size, so a lack of growth, or etching, may be false even where they agree. This model missed our pass mark against published processes (70% of each outcome right, and temperatures within 50 K, better than guessing their median and 75% in order). So did an earlier version, whose cases guided its changes. It ran at its own doses, on flat faces, and is fitted to no case, but wasn't built blind to any. Growth counted, self-limited or not, at any temperature that the paper tried, unless one foreign solid stayed favoured. The figures are rev-vdW-DF2's. Its new cases are too few for a pass. Of 6 processes that grew the metal, it grew it in 3, but all of those are just old cases with one more dose. In 6 that grew an oxide or a nitride, it grew no metal, but nothing else either. For 7 precursors, its temperatures of decomposition were a mean 219 K from the published ones (42% of the absolute temperature; +162 K with its sign), or 120 K (23%; +40 K) if their carbon can become graphite, against 85 K for guessing their median. Many of the published ones are only upper bounds, and one is disputed. On the old cases, which are no test of the changes, it grew the metal in 19 of the 24 that did (RPBE in 4, and rev-vdW-DF2 in 2 if every adsorbate crowds every other), and wrongly in 3 of the 11 that didn't. It was off by 78 K (16%; +58 K) in 18 lowest reported temperatures of growth, against 47 K for guessing, and by 267 K (50%; +255 K) in 8 of decomposition, or 126 K (24%; +37 K) with graphite, against 86 K. Temperatures outside 50 to 650 °C count as those ends, and without graphite 9 of the 15 precursors didn't decompose below 650 °C. Most of the processes that grew the metal burn the ligands of Ru, Rh or Ir, and none confirms the model's growth from a chloride, or of a silicide or an aluminide. The model also missed our pass mark on published processes for Co, Cu, Ni, Pt, W and four nitrides, with no silicide or aluminide among them. They were listed beforehand, but the model was then changed after runs on closely related cycles, and a few weren't calculated. In rev-vdW-DF2 it grew the metal in 13 of 15 that did (7 if every adsorbate crowds every other, and 4 in RPBE), though two of those were only a Cu precursor's own decomposition. The count stayed at 13 until more of nitrogen's steps were added, which made it 14, but that came after these results had been seen, so the gain is no test. It grew the metal in just 2 of 12 more that had been set aside as poorer tests. It grew a conducting nitride in 2 of 10 that did, and only from 450 °C. Of 28 that gave an oxide, another nitride or nothing, it wrongly grew the conductor in 11 (4 with that crowding), and nothing in 14. With O₂ or O₃ as the only co-reactant, all 12 processes of Co, Cu, Ni and W really gave oxides, but it gave the metal in 7. It was off by a mean 122 K (23% of the absolute temperature; +89 K with its sign) in 11 lowest reported temperatures of growth, most of all on the nitrides, against 79 K for guessing their median. In 11 temperatures of decomposition, many only bounds and none on Cu or Ni, it was off by 264 K (51%; +264 K), or 135 K (26%; +84 K) with graphite, against 66 K. Those figures count as 650 °C the 2 that didn't grow below that, and the 7 that didn't decompose (1 with graphite)."], "members": [{"member": "Mo₃Si(110)", "note": "No temperature can be given in RPBE. The precursor's carbon has no sink in the model's main runs, so any that stays shuts the face, and limits the growth by assumption. A lack of deposition by the precursor alone, or a window's upper end, is therefore no sign that it's stable. In the other limit, if its carbon can also become graphite with no barrier, which may be too easy, the precursor alone first goes on depositing at 300 °C in rev-vdW-DF2. Only bare C atoms and chains become graphite, so any other fragments can jam the face, and delay that by over 100 K.", "rev-vdW-DF2": 573.0, "r²SCAN+rVV10": 598.0, "optB88-vdW": 598.0}, {"member": "Mo₅Si₃(110)", "note": "No temperature can be given in RPBE. The precursor's carbon has no sink in the model's main runs, so any that stays shuts the face, and limits the growth by assumption. A lack of deposition by the precursor alone, or a window's upper end, is therefore no sign that it's stable. In the other limit, if its carbon can also become graphite with no barrier, which may be too easy, the precursor alone first goes on depositing at 500 °C in rev-vdW-DF2. Only bare C atoms and chains become graphite, so any other fragments can jam the face, and delay that by over 100 K.", "rev-vdW-DF2": 773.0, "r²SCAN+rVV10": 823.0, "optB88-vdW": 773.0}, {"member": "hexagonal MoSi₂(10-11)", "note": "No temperature can be given in RPBE. The precursor's carbon has no sink in the model's main runs, so any that stays shuts the face, and limits the growth by assumption. A lack of deposition by the precursor alone, or a window's upper end, is therefore no sign that it's stable. In the other limit, if its carbon can also become graphite with no barrier, which may be too easy, the precursor alone first goes on depositing at 525 °C in rev-vdW-DF2. Only bare C atoms and chains become graphite, so any other fragments can jam the face, and delay that by over 100 K.", "rev-vdW-DF2": 798.0, "r²SCAN+rVV10": 848.0, "optB88-vdW": 823.0}, {"member": "tetragonal MoSi₂(110)", "note": "No temperature can be given in RPBE. With shared crowding, 723 K. The precursor's carbon has no sink in the model's main runs, so any that stays shuts the face, and limits the growth by assumption. A lack of deposition by the precursor alone, or a window's upper end, is therefore no sign that it's stable. In the other limit, if its carbon can also become graphite with no barrier, which may be too easy, the precursor alone first goes on depositing at 475 °C in rev-vdW-DF2. Only bare C atoms and chains become graphite, so any other fragments can jam the face, and delay that by over 100 K.", "rev-vdW-DF2": 748.0, "r²SCAN+rVV10": 823.0, "optB88-vdW": 748.0}, {"member": "tetragonal MoSi₂(112)", "note": "No temperature can be given in rev-vdW-DF2, r²SCAN+rVV10 and RPBE. With shared crowding, 923 K. Any metal from the precursor by itself grows at this compound face's rates, though it would soon cover the face, so such growth may be false. The precursor's carbon has no sink in the model's main runs, so any that stays shuts the face, and limits the growth by assumption. A lack of deposition by the precursor alone, or a window's upper end, is therefore no sign that it's stable. In the other limit, if its carbon can also become graphite with no barrier, which may be too easy, the precursor alone still stops up to 650 °C in rev-vdW-DF2. Other residues, or fragments that don't reach bare C, can still shut the face, so that is no sign of stability either.", "optB88-vdW": 923.0}], "agreement": {"margin": 25.0, "all methods": {"on_each_member's_sign": {"agree": 4, "disagree": 0}, "on_each_pair's_order": {"agree": 3, "disagree": 0, "too_close_to_tell": 3}}, "rev-vdW-DF2 against optB88-vdW": {"on_each_member's_sign": {"agree": 4, "disagree": 0}, "on_each_pair's_order": {"agree": 4, "disagree": 0, "too_close_to_tell": 2}, "mean_difference": -12.5, "mean_absolute_difference_as_percent_of_the_mean_size": 1.7, "mean_absolute_difference_in_changes_between_members_as_percent_of_their_mean_size": 14.3}, "r²SCAN+rVV10 against optB88-vdW": {"on_each_member's_sign": {"agree": 4, "disagree": 0}, "on_each_pair's_order": {"agree": 3, "disagree": 0, "too_close_to_tell": 3}, "mean_difference": 37.5, "mean_absolute_difference_as_percent_of_the_mean_size": 5.1, "mean_absolute_difference_in_changes_between_members_as_percent_of_their_mean_size": 35.7}}}, {"quantity": "the width of the film's window of self-limited growth up to 400 °C, in K (25 for each temperature in it)", "methods_and_checks": ["Our own mean-field simulations of thermal ALD on one face of the film, every 25 °C from 50 to 650 °C, with rate constants from plane-wave DFT: rev-vdW-DF2's structures and vibrations, and each functional's single points. Doses are 10 Pa of the precursor for 2 s and 100 Pa of each co-reactant for 10 s. optB88-vdW is close kin to rev-vdW-DF2, and RPBE has no dispersion, which can give a molecule a false barrier to landing. The model has only the film's own surface and buries free carbon only where a quantity says so, so it can miss the decomposition that ends a real window. It assumes that by-products never return, so that an uphill cycle can run, that a dose of Si or B limits itself, and that just one layer of a compound film can react in a cycle, and mixes freely. It also assumes that H and a co-reactant's own species don't crowd the precursor's, though in DFT's layers they do. Many windows rest on that, so a note gives rev-vdW-DF2's value with shared crowding where it differs. Each cycle has its own list of steps, whose choice can change a carbon-bearing precursor's growth hundreds of times, and decide whether there is any. A full layer can jam, since a step's products need their whole size in it, which can give a false lack of growth. Growth can be very sensitive to those sizes: making one residue 7% smaller cut one cycle's a hundredfold, and giving fragments that differ only in H their own sizes, in place of one, moved some onsets by over 200 K, in several functionals alike. Growth counts as the film's where it's near its composition, the precursor doesn't go on depositing with its residues, and no one foreign solid stays favoured, with over one atom a nm² of its foreign elements on the face, through all the doses (in unlimited growth, the precursor's) of the last cycle, or of most of the last ones where they swing. One usually is after some dose, so a real film may be impure. Growth doesn't count as self-limited where a longer dose of the precursor, or of a co-reactant with Al or Zn, was found to raise the deposit steeply, to several layers. All four functionals put every checked deposition from a halide, a carbonyl or RuO4 too far uphill, by about half of its enthalpy's mean size, so a lack of growth, or etching, may be false even where they agree. This model missed our pass mark against published processes (70% of each outcome right, and temperatures within 50 K, better than guessing their median and 75% in order). So did an earlier version, whose cases guided its changes. It ran at its own doses, on flat faces, and is fitted to no case, but wasn't built blind to any. Growth counted, self-limited or not, at any temperature that the paper tried, unless one foreign solid stayed favoured. The figures are rev-vdW-DF2's. Its new cases are too few for a pass. Of 6 processes that grew the metal, it grew it in 3, but all of those are just old cases with one more dose. In 6 that grew an oxide or a nitride, it grew no metal, but nothing else either. For 7 precursors, its temperatures of decomposition were a mean 219 K from the published ones (42% of the absolute temperature; +162 K with its sign), or 120 K (23%; +40 K) if their carbon can become graphite, against 85 K for guessing their median. Many of the published ones are only upper bounds, and one is disputed. On the old cases, which are no test of the changes, it grew the metal in 19 of the 24 that did (RPBE in 4, and rev-vdW-DF2 in 2 if every adsorbate crowds every other), and wrongly in 3 of the 11 that didn't. It was off by 78 K (16%; +58 K) in 18 lowest reported temperatures of growth, against 47 K for guessing, and by 267 K (50%; +255 K) in 8 of decomposition, or 126 K (24%; +37 K) with graphite, against 86 K. Temperatures outside 50 to 650 °C count as those ends, and without graphite 9 of the 15 precursors didn't decompose below 650 °C. Most of the processes that grew the metal burn the ligands of Ru, Rh or Ir, and none confirms the model's growth from a chloride, or of a silicide or an aluminide. The model also missed our pass mark on published processes for Co, Cu, Ni, Pt, W and four nitrides, with no silicide or aluminide among them. They were listed beforehand, but the model was then changed after runs on closely related cycles, and a few weren't calculated. In rev-vdW-DF2 it grew the metal in 13 of 15 that did (7 if every adsorbate crowds every other, and 4 in RPBE), though two of those were only a Cu precursor's own decomposition. The count stayed at 13 until more of nitrogen's steps were added, which made it 14, but that came after these results had been seen, so the gain is no test. It grew the metal in just 2 of 12 more that had been set aside as poorer tests. It grew a conducting nitride in 2 of 10 that did, and only from 450 °C. Of 28 that gave an oxide, another nitride or nothing, it wrongly grew the conductor in 11 (4 with that crowding), and nothing in 14. With O₂ or O₃ as the only co-reactant, all 12 processes of Co, Cu, Ni and W really gave oxides, but it gave the metal in 7. It was off by a mean 122 K (23% of the absolute temperature; +89 K with its sign) in 11 lowest reported temperatures of growth, most of all on the nitrides, against 79 K for guessing their median. In 11 temperatures of decomposition, many only bounds and none on Cu or Ni, it was off by 264 K (51%; +264 K), or 135 K (26%; +84 K) with graphite, against 66 K. Those figures count as 650 °C the 2 that didn't grow below that, and the 7 that didn't decompose (1 with graphite)."], "members": [{"member": "Mo₃Si(110)", "note": "The precursor's carbon has no sink in the model's main runs, so any that stays shuts the face, and limits the growth by assumption. A lack of deposition by the precursor alone, or a window's upper end, is therefore no sign that it's stable. In the other limit, if its carbon can also become graphite with no barrier, which may be too easy, the precursor alone first goes on depositing at 300 °C in rev-vdW-DF2. Only bare C atoms and chains become graphite, so any other fragments can jam the face, and delay that by over 100 K. ", "rev-vdW-DF2": 0.0, "r²SCAN+rVV10": 0.0, "optB88-vdW": 0.0, "RPBE": 0.0}, {"member": "Mo₅Si₃(110)", "note": "The precursor's carbon has no sink in the model's main runs, so any that stays shuts the face, and limits the growth by assumption. A lack of deposition by the precursor alone, or a window's upper end, is therefore no sign that it's stable. In the other limit, if its carbon can also become graphite with no barrier, which may be too easy, the precursor alone first goes on depositing at 500 °C in rev-vdW-DF2. Only bare C atoms and chains become graphite, so any other fragments can jam the face, and delay that by over 100 K. ", "rev-vdW-DF2": 0.0, "r²SCAN+rVV10": 0.0, "optB88-vdW": 0.0, "RPBE": 0.0}, {"member": "hexagonal MoSi₂(10-11)", "note": "The precursor's carbon has no sink in the model's main runs, so any that stays shuts the face, and limits the growth by assumption. A lack of deposition by the precursor alone, or a window's upper end, is therefore no sign that it's stable. In the other limit, if its carbon can also become graphite with no barrier, which may be too easy, the precursor alone first goes on depositing at 525 °C in rev-vdW-DF2. Only bare C atoms and chains become graphite, so any other fragments can jam the face, and delay that by over 100 K. ", "rev-vdW-DF2": 0.0, "r²SCAN+rVV10": 0.0, "optB88-vdW": 0.0, "RPBE": 0.0}, {"member": "tetragonal MoSi₂(110)", "note": "The precursor's carbon has no sink in the model's main runs, so any that stays shuts the face, and limits the growth by assumption. A lack of deposition by the precursor alone, or a window's upper end, is therefore no sign that it's stable. In the other limit, if its carbon can also become graphite with no barrier, which may be too easy, the precursor alone first goes on depositing at 475 °C in rev-vdW-DF2. Only bare C atoms and chains become graphite, so any other fragments can jam the face, and delay that by over 100 K. Up to 400 °C the film is etched as MoCl4 in only some functionals (400 °C in RPBE), so that may be their error.", "rev-vdW-DF2": 0.0, "r²SCAN+rVV10": 25.0, "optB88-vdW": 25.0, "RPBE": 0.0}, {"member": "tetragonal MoSi₂(112)", "note": "Any metal from the precursor by itself grows at this compound face's rates, though it would soon cover the face, so such growth may be false. The precursor's carbon has no sink in the model's main runs, so any that stays shuts the face, and limits the growth by assumption. A lack of deposition by the precursor alone, or a window's upper end, is therefore no sign that it's stable. In the other limit, if its carbon can also become graphite with no barrier, which may be too easy, the precursor alone still stops up to 650 °C in rev-vdW-DF2. Other residues, or fragments that don't reach bare C, can still shut the face, so that is no sign of stability either. ", "rev-vdW-DF2": 0.0, "r²SCAN+rVV10": 0.0, "optB88-vdW": 0.0, "RPBE": 0.0}], "agreement": {"margin": 25.0, "all methods but RPBE": {"on_each_member's_sign": {"agree": 0, "disagree": 0, "too_close_to_tell": 5}, "on_each_pair's_order": {"agree": 0, "disagree": 0, "too_close_to_tell": 10}}, "all methods": {"on_each_member's_sign": {"agree": 0, "disagree": 0, "too_close_to_tell": 5}, "on_each_pair's_order": {"agree": 0, "disagree": 0, "too_close_to_tell": 10}}, "r²SCAN+rVV10 against rev-vdW-DF2": {"on_each_member's_sign": {"agree": 0, "disagree": 0, "too_close_to_tell": 5}, "on_each_pair's_order": {"agree": 0, "disagree": 0, "too_close_to_tell": 10}, "mean_difference": 5.0, "mean_absolute_difference_as_percent_of_the_mean_size": null, "mean_absolute_difference_in_changes_between_members_as_percent_of_their_mean_size": null}, "optB88-vdW against rev-vdW-DF2": {"on_each_member's_sign": {"agree": 0, "disagree": 0, "too_close_to_tell": 5}, "on_each_pair's_order": {"agree": 0, "disagree": 0, "too_close_to_tell": 10}, "mean_difference": 5.0, "mean_absolute_difference_as_percent_of_the_mean_size": null, "mean_absolute_difference_in_changes_between_members_as_percent_of_their_mean_size": null}, "RPBE against rev-vdW-DF2": {"on_each_member's_sign": {"agree": 0, "disagree": 0, "too_close_to_tell": 5}, "on_each_pair's_order": {"agree": 0, "disagree": 0, "too_close_to_tell": 10}, "mean_difference": 0.0, "mean_absolute_difference_as_percent_of_the_mean_size": null, "mean_absolute_difference_in_changes_between_members_as_percent_of_their_mean_size": null}}}]}